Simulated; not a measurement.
{"material": "A free film of rhombohedral (R3) HfO2 with (111) faces, 5 layers of cations thick, at -3% biaxial strain, bare", "series": ["A free film of rhombohedral (R3) HfO2 with (111) faces, 5 layers of cations thick, bare. What changes is the strain.", "A free film of HfO2 with faces that come from the fluorite cube's {111}, 5 layers of cations thick, at -3% biaxial strain, bare. What changes is the phase and its face."], "method": "Plane-wave PAW r²SCAN+rVV10 in VASP 6.6.1, with static nuclei, on structures that the learned potential PET-MAD proposed.", "no_result": "Under this strain the crystal itself leaves its phase in r²SCAN+rVV10: an atom moves by 0.5 Å.", "run_times": ["a crystal's r²SCAN+rVV10 relaxation in VASP, with steps from PET-MAD, 2 runs (12 atoms): 423 to 2,966 s each on 8 vCPUs (AMD EPYC)."]}